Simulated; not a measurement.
{"property": "nucleation of a metal on a surface: a small cluster, flat against heaped", "metal": "Sb", "atoms": 6, "substrate": "Ti(0001)", "series": ["Sb clusters on Ti(0001), by the number of atoms", "Clusters of 6 atoms on Ti(0001), by the metal", "Clusters of 6 Sb atoms, by the substrate"], "slab": "The slab was cut from the bulk crystal, and its lowest 32 atoms are held. Its cell has 64 atoms.", "method": "Plane-wave PAW DFT, with a dipole correction, a 3×3 k-mesh and 0.15 eV of Gaussian smearing, from which the energies are extrapolated to none. PBEsol (cutoff 420 eV) chose the structures. r²SCAN+rVV10 (450 eV) and RPBE (420 eV) relaxed those again wherever they give a value, with no wider search. Each of these has its own lattice constant, with r²SCAN+rVV10's c/a. In the DFT code each final energy had a search for lower electronic states with collinear spins, which doesn't try every magnetic order. There is no spin–orbit, zero-point or thermal term, and no vibrations were calculated. The free atom is in each method's lowest state, which needn't be the real atom's.", "search": "The learned potentials PET-MAD-S v1.6.0 and PET-OMat-S v1.0.0 (with D3) relaxed 280 random, grown and altered starts, and any that split or came within 4.3 Å of its periodic image was dropped. PBEsol at 420 eV on a 2×2 k-mesh shifted off Γ began to relax 16 of their low structures, and went on with 5, of which 3 had the full settings. A potential also chose some of the relaxations' steps, but every structure here ends on DFT's own forces (at most 0.06 eV/Å, or 0.08 in the other relaxed methods).", "definitions": "A cluster is heaped if an atom sits on top of others, or stands over 1.2 Å above one and clearly further from the slab, so an upright one counts. Any other is called flat, and can be tilted, puckered or even three-dimensional. Either may be a saddle. One under which a bond of the slab has parted counts apart, as reacted. Reactions, alloying and defects weren't searched for. But for their difference, the energies are of the lower of flat and heaped, and a positive binding is a gain.", "known_errors": "This method missed our own marks against measurements. In r²SCAN+rVV10, dimers' binding on metals had a median error of 47% (0.09 eV; always guessing the measured median gives 34%), too strong in 6 of 14, with the right sign in 10 of 11 changes over 0.1 eV. Lone atoms' binding, nearly all on metals, had a median error of 26% (0.53 eV; always guessing the measured median gives 15%), too strong in 21 of 26, with the right sign in 48 of 62 changes over 0.1 eV. Whether the flat cluster of six is the lower gave the observed wetting in 50 of 59 pairs, and wrongly said 'wets' in 9 and 'does not wet' in 0, while guessing that metals alone are wetted gets 50. No nitride, silica or passivated face was among these. A search of twice the effort from another seed, on 25 random pairs of this sort, ended over 0.1 eV lower for 8 of 129 structures and as much higher for 1 (by at most 1.2 eV, or 11% of that one's binding against free atoms). It found 6 forms that the first hadn't, and missed 3. With a denser mesh (and a metal one layer thicker) or a wider sheet, the binding per atom of 12 clusters of four against free atoms moved by at most 0.09 eV (2%). Heaped less flat moved by at most 0.11 eV (10% of its mean size), but for one case whose new search missed the lowest heap, by 2.0 eV.", "doubts": ["Some of these results are doubtful; see the notes after them."], "energies_eV": {"heaped less flat, for the whole cluster (positive if flat is lower)": {"PBEsol": 4.53}, "binding per atom, against lone adatoms": {"PBEsol": -0.05, "r²SCAN+rVV10": -0.14, "RPBE": -0.12}, "binding of the last atom, against a lone adatom": {"PBEsol": -0.12}, "binding per atom, against free atoms": {"PBEsol": 4.79, "r²SCAN+rVV10": 4.4, "RPBE": 3.84}, "binding against two clusters, of 4 and 2 atoms": {"PBEsol": -0.12, "RPBE": -0.24}, "binding against two clusters, of 3 and 3 atoms": {"PBEsol": -0.26, "RPBE": -0.32}}, "agreement_on_the_sign": {"binding per atom, against lone adatoms": "all 3 methods agree"}, "changes_of_form": ["In r²SCAN+rVV10 the heaped cluster fell apart.", "In RPBE the heaped cluster became flat."], "structures_in_PBEsol": {"surface_cell_ang": [[11.6, 0.0], [5.8, 10.05]], "flat": {"shape": "planar", "raised_atoms": 0, "distances_between_neighbours_ang": [2.97, 3.07, 3.13, 3.22, 3.29, 3.3], "each_atom's_nearest_in_the_slab_ang": ["Ti 2.74, Ti 2.87, Ti 3.05", "Ti 2.81, Ti 2.82, Ti 2.92", "Ti 2.71, Ti 2.83, Ti 3.06, Ti 3.08", "Ti 2.63, Ti 2.95, Ti 2.96", "Ti 2.65, Ti 3.04", "Ti 2.79, Ti 2.88, Ti 2.94"], "heights_over_the_clean_slab's_highest_atom_but_H_ang": [2.36, 2.23, 2.23, 2.07, 2.12, 2.29], "largest_move_of_a_slab_atom_but_H_ang": 0.46, "atoms'_Hirshfeld_moments_muB": [0.0, 0.0, 0.0, 0.0, 0.0, 0.0], "moment_of_the_cell_muB": 9.8, "work_function_eV": 4.72, "binding_within_the_cluster_lifted_off_and_frozen_eV": 8.31, "binding_of_that_frozen_cluster_to_the_slab_eV": 20.44, "distance_to_its_periodic_image_ang": 4.6, "atoms_from_its_middle_ang": ["Sb 0.97 1.74 0.14", "Sb -2.20 -2.86 0.01", "Sb 0.67 -3.61 0.01", "Sb 4.18 1.11 -0.15", "Sb -1.67 3.41 -0.10", "Sb -1.95 0.20 0.08"], "nearest_slab_atoms_ang": ["Ti 5.28 1.59 -2.49", "Ti -2.24 4.07 -2.60", "Ti 2.17 -3.44 -2.24", "Ti 2.18 1.51 -2.30", "Ti -2.31 -1.13 -2.35", "Ti -3.69 -3.59 -2.25", "Ti -0.88 -3.60 -2.36", "Ti -0.67 1.43 -2.20", "Ti -3.47 1.60 -2.01", "Ti 3.66 -1.01 -2.14", "Ti 0.63 3.86 -2.03", "Ti 0.84 -5.89 -2.01", "Ti 0.53 -1.11 -1.80", "Ti 3.72 3.80 -1.98"]}, "heaped": {"shape": "three-dimensional", "raised_atoms": 2, "distances_between_neighbours_ang": [2.74, 2.74, 2.88, 2.9, 3.56, 3.58], "each_atom's_nearest_in_the_slab_ang": ["Ti 2.59, Ti 2.87", "Ti 4.79", "Ti 2.58", "Ti 4.36", "Ti 2.60, Ti 2.96", "Ti 2.66, Ti 2.84, Ti 3.02"], "heights_over_the_clean_slab's_highest_atom_but_H_ang": [2.19, 4.81, 2.07, 4.31, 2.13, 2.17], "largest_move_of_a_slab_atom_but_H_ang": 0.42, "atoms'_Hirshfeld_moments_muB": [0.0, 0.0, 0.0, 0.0, 0.0, 0.0], "moment_of_the_cell_muB": 11.5, "work_function_eV": 4.38, "binding_within_the_cluster_lifted_off_and_frozen_eV": 10.78, "binding_of_that_frozen_cluster_to_the_slab_eV": 13.44, "distance_to_its_periodic_image_ang": 4.9, "atoms_from_its_middle_ang": ["Sb -1.46 -2.68 -0.76", "Sb -1.08 -1.97 1.86", "Sb 1.85 -0.40 -0.88", "Sb 0.23 0.39 1.36", "Sb -1.34 1.49 -0.81", "Sb 1.80 3.17 -0.77"], "nearest_slab_atoms_ang": ["Ti 2.31 -0.99 -3.35", "Ti -2.13 -3.41 -3.15", "Ti -2.22 1.61 -3.26", "Ti 2.23 4.13 -3.21", "Ti 0.79 1.56 -2.88", "Ti -0.56 -0.82 -2.75", "Ti 3.55 1.65 -2.70", "Ti 0.77 -3.33 -2.74", "Ti -0.61 3.96 -2.66", "Ti -3.47 -0.95 -2.75"]}}, "lone_adatom": {"binding_against_the_free_atom_eV": {"PBEsol": 4.84, "r²SCAN+rVV10": 4.54, "RPBE": 3.95}, "in_PBEsol": {"each_atom's_nearest_in_the_slab_ang": ["Ti 2.71, Ti 2.72, Ti 2.93, Ti 3.04"], "heights_over_the_clean_slab's_highest_atom_but_H_ang": [1.98], "largest_move_of_a_slab_atom_but_H_ang": 0.28, "atoms'_Hirshfeld_moments_muB": [0.0], "moment_of_the_cell_muB": 14.9, "work_function_eV": 4.55}}, "free_atom's_unpaired_electrons": {"PBEsol": 3.0, "r²SCAN+rVV10": 3.0, "RPBE": 3.0}, "clean_slab_in_PBEsol": {"work_function_eV": 4.47}, "other_runs": "Those of the lone adatom, the clean slab and the other references are in this pair's record of two atoms, and each smaller cluster's in its own.", "notes_on_the_results": {"doubts": ["With 6 Sb a learned potential gave a lower structure that came too near its periodic image, such as an endless chain, so a larger cell may hold a lower and longer shape.", "The program questioned the state or energy of the lone adatom in PBEsol (unconfirmed_state), the flat cluster of 5 in PBEsol (unconfirmed_state), the flat cluster in PBEsol (unconfirmed_state), the heaped cluster in PBEsol (unconfirmed_state) and the clean slab in PBEsol (unconfirmed_state).", "The clean slab is magnetic in PBEsol, r²SCAN+rVV10 and RPBE, which may be an artefact, and the energies there include whatever of that magnetism the metal quenches."]}, "run_times": ["search for a cluster's structures on the learned potential PET-MAD-S v1.6.0 (70 atoms): 694 s on 8 vCPUs (Intel Xeon).", "search for a cluster's structures on the learned potential PET-OMat-S v1.0.0 (70 atoms): 396 s on 8 vCPUs (Intel Xeon).", "PBEsol points of a first look at a cluster (first steps chosen on PET-MAD-S v1.6.0, corrected to them), in the DFT code, 7 runs (70 atoms): 290 to 470 s each on 8 vCPUs (AMD EPYC 9755, Intel Xeon).", "PBEsol points of a first look at a cluster (first steps chosen on PET-OMat-S v1.0.0, corrected to them), in the DFT code, 9 runs (70 atoms): 289 to 482 s each on 8 vCPUs (AMD EPYC 9755).", "PBEsol points that relax a cluster (first steps chosen on PET-OMat-S v1.0.0, corrected to them), in the DFT code, 2 runs (70 atoms): 115 to 285 s each on 8 vCPUs (AMD EPYC, AMD EPYC 9755).", "PBEsol points that relax a cluster (first steps chosen on PET-MAD-S v1.6.0, corrected to them), in the DFT code, 2 runs (70 atoms): 236 to 489 s each on 8 vCPUs (AMD EPYC 9755).", "PBEsol points that relax a cluster, with the search for lower states (first steps chosen on PET-OMat-S v1.0.0, corrected to them), in the DFT code, 2 runs (70 atoms): 1,655 to 1,912 s each on 16 vCPUs (AMD EPYC, Intel Xeon 6975P-C).", "PBEsol points that relax a cluster, with the search for lower states (first steps chosen on PET-MAD-S v1.6.0, corrected to them), in the DFT code (70 atoms): 1,830 s on 16 vCPUs (Intel Xeon).", "r²SCAN+rVV10 points that relax a cluster, with the search for lower states (first steps chosen on PET-OMat-S v1.0.0, corrected to them), in the DFT code, 2 runs (70 atoms): 811 to 3,459 s each on 16 vCPUs (AMD EPYC, Intel Xeon 6975P-C).", "RPBE points that relax a cluster, with the search for lower states (first steps chosen on PET-OMat-S v1.0.0, corrected to them), in the DFT code, 2 runs (70 atoms): 452 to 1,820 s each on 16 vCPUs (AMD EPYC).", "PBEsol single points of a cluster lifted off its slab, with the search for lower states, in the DFT code, 2 runs (6 atoms): 26 to 43 s each on 8 vCPUs (AMD EPYC, AMD EPYC 9755).", "r²SCAN+rVV10 points that relax a cluster, with the search for lower states, in the DFT code (70 atoms): 2,247 s on 16 vCPUs (AMD EPYC 9755).", "RPBE points that relax a cluster, with the search for lower states, in the DFT code (70 atoms): 818 s on 16 vCPUs (Intel Xeon)."]}